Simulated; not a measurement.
{"formula": "Sr6InRu2O12", "space_group": "C2/m", "property": "a calculation that gave no result", "of": {"calculation": "a sum over the Fermi surface"}, "method": {"name": "a sum over the Fermi surface, for the crystal as relaxed in r²SCAN", "program": "dft"}, "notes": ["The remaining notes are on the crystal's structure and ground state.", "Without a U, r²SCAN can turn an insulating oxide or halide with moments into a metal.", "r²SCAN can give a metal moments that are too large, or that the real one lacks, and can choose the wrong order."], "caution": "The crystal's structure or ground state is in some doubt; see the notes after the results.", "structure": {"cell": {"a": 17.016, "b": 5.668, "c": 6.861, "beta": 114.34}, "sites": [["Sr", "4i", 0.1204, 0, 0.7147], ["Sr", "4i", 0.2128, 0, 0.2879], ["Sr", "4i", 0.4494, 0, 0.713], ["In", "2a", 0, 0, 0], ["Ru", "4i", 0.3316, 0, 0.0038], ["O", "4e", 0.25, 0.25, 0], ["O", "4i", 0.0616, 0, 0.337], ["O", "4i", 0.2799, 0, 0.6844], ["O", "4i", 0.3806, 0, 0.3197], ["O", "8j", 0.0866, 0.2628, -0.0073]], "relaxed_in": "r²SCAN", "starting_structure": "a guess, made by putting other elements into another crystal's structure, and relaxing or resizing it with learned potentials"}, "ground_state": {"method": "r²SCAN", "program": "dft", "energy_above_hull_meV_per_atom": 0, "magnetic_order": "ferromagnetic", "kind_of_order_is_decided_in_this_method": false}, "notes_on_the_results": {"notes": ["The sums over the Fermi surface didn't settle. Its pockets are too small for the densest k-meshes that were used.", "The remaining notes are on the crystal's structure and ground state.", "The magnetic order is undecided, since the lowest states are too close to rank with confidence.", "The ground state leaves out spin–orbit coupling, which is strong on Ru, and can change or remove the moments, and with them the order and any gap."]}, "run_times": {"this_calculation": ["r²SCAN single point with band energies, 39 runs (21 atoms, 315 k-points, spin-polarised): from 39 s (bands at 70 k-points) to 2.4 min (bands at 524 k-points) on 16 vCPUs (AMD EPYC), summing to 57 min.", "BoltzTraP2, band interpolation and Boltzmann transport, 4 runs (21 atoms, 4 bands): from 3 s (70 irreducible k-points) to 10 s (1,566 irreducible k-points) on 4 vCPUs (AMD EPYC), summing to 20 s.", "BoltzTraP2, band interpolation and Boltzmann transport, 2 runs (21 atoms, 4 bands): 58 s (4,734 irreducible k-points) and 9.9 min (13,394 irreducible k-points) on 32 vCPUs.", "Together these used 21 vCPU-hours."]}}